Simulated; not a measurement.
{"title": "A surface atom desorbs with its end groups (the surface: bare GaN(10-10); the earlier steps: 3 × HCl on one Ga; what leaves with it: Cl₃; the atom: Ga)", "sort": "a surface atom desorbs with its end groups", "series": [{"series": "A surface atom desorbs with its end groups (the earlier steps: 3 × HCl on one cation; what leaves with it: Cl₃)", "what_changes": "the surface and its site", "here": "bare GaN(10-10); Ga"}, {"series": "A surface atom desorbs with its end groups (the surface: bare GaN(10-10); the earlier steps: 3 × HX on one Ga; what leaves with it: X₃; the atom: Ga)", "what_changes": "the halogen X", "here": "Cl"}], "method": "The structures were to be converged with r²SCAN+rVV10 on a slab, in VASP 6.6.1, after any search for them with a learned potential.", "no_result": "The step wasn't searched, since the product of the earlier step *GaCl + *N + HCl(g) → *GaCl–Cl + *N–H rearranged as it relaxed. ", "run_times": ["search for the lowest product with the learned potential PET-MAD and D3(BJ), 3 runs (98 to 100 atoms): 235 to 415 s each on 16 vCPUs (AMD EPYC).", "r²SCAN+rVV10 relaxation in VASP, with the learned potential PET-MAD choosing the steps, 3 runs (96 to 98 atoms): 570 to 1,059 s each on 16 vCPUs (AMD EPYC, Intel Xeon).", "r²SCAN+rVV10 single point in VASP, after a rough start in RPBE, 7 runs (96 to 100 atoms): 248 to 331 s each on 32 vCPUs (AMD EPYC, Intel Xeon).", "r²SCAN+rVV10 relaxation of a molecule in VASP, with the learned potential PET-MAD choosing the steps (2 atoms): 57 s on 8 vCPUs (AMD EPYC).", "r²SCAN+rVV10 single point of a molecule in VASP, after a rough start in RPBE (2 atoms): 91 s on 8 vCPUs (AMD EPYC).", "r²SCAN+rVV10 relaxation in VASP, with the learned potential PET-MAD choosing the steps, 4 runs (98 to 100 atoms): 403 to 2,114 s each on 32 vCPUs (AMD EPYC)."]}